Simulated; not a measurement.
{"formula": "Mn3B", "space_group": "I-4", "property": "magnetic ground state among collinear orders", "method": {"name": "r²SCAN", "program": "dft", "known_error": "On metals of V to Ni other than oxides and halides in our tests, it told rightly whether a magnet has a net moment or is an antiferromagnet in 82 of 96, made strong magnets' net moments 14% too large on average, and gave moments to 13 of 22 that have no magnetic order. Its competing phases and elements may have used one too. Put on one zero, their energies agreed within 0.13 meV per atom in nine of ten, but about one magnetic run in fifty ended in another state."}, "notes": ["The moments are spins alone, and a site's is that within a sphere whose radius is about 0.4 of its atom's shortest bond.", "A label such as Mn1 counts that element's sites, in the structure's order.", "r²SCAN can give a metal moments that are too large, or that the real one lacks, and can choose the wrong order."], "caution": "Some of these results are doubtful; see the notes after them.", "structure": {"cell": {"a": 8.713, "c": 4.301}, "sites": [["Mn", "8g", 0.0207, 0.1409, 0.2365], ["Mn", "8g", 0.0843, 0.6034, 1.0056], ["Mn", "8g", 0.1801, 0.7188, 0.5153], ["B", "8g", 0.0372, 0.2072, 0.7371]], "relaxed_in": "r²SCAN", "starting_structure": "a guess, made by putting other elements into another crystal's structure, and relaxing or resizing it with learned potentials"}, "values": {"magnetic_order": "antiferromagnetic", "kind_of_order_is_decided_in_this_method": false, "net_moment_μB_per_formula_unit": 0.0, "site_moments_μB": {"Mn1": [2.33, -2.33, 2.13, -2.13], "Mn2": [2.87, -2.87, 2.31, -2.31], "Mn3": [2.37, -2.37, 1.81, -1.81], "B": [0.11, -0.11, 0.04, -0.04]}, "list_of_orders": [{"order": "the ground state's order (spins opposed in all of the Mn2–Mn2 pairs at 2.32 Å, half of the Mn1–Mn3 pairs at 2.45 Å, half of the Mn2–Mn3 pairs at 2.48 Å, all of the Mn1–Mn3 pairs at 2.53 Å and none at 2.57 Å)", "energy_meV_per_magnetic_atom": -171}, {"order": "spins opposed in all of the Mn2–Mn2 pairs at 2.32 Å, all of the Mn1–Mn3 pairs at 2.45 Å, all of the Mn2–Mn3 pairs at 2.48 Å, half of the Mn1–Mn3 pairs at 2.53 Å and half at 2.57 Å", "energy_meV_per_magnetic_atom": -150}, {"order": "spins opposed in all of the Mn2–Mn2 pairs at 2.32 Å, half of the Mn1–Mn3 pairs at 2.45 Å, all of the Mn2–Mn3 pairs at 2.48 Å, all of the Mn1–Mn3 pairs at 2.53 Å and none at 2.57 Å", "energy_meV_per_magnetic_atom": -146}, {"order": "parallel spins", "energy_meV_per_magnetic_atom": 0}]}, "ground_state": {"method": "r²SCAN", "program": "dft", "energy_above_hull_meV_per_atom": 88}, "notes_on_the_results": {"notes": ["By their coarse meshes of k-points, the list's energies can be several meV off.", "Another structure of this formula, one built by analogy with a form of Tc₃B, in space group Cmcm, lies 70 meV per atom below the crystal.", "The magnetic order is undecided, since the lowest states are too close to rank with confidence. One of them has a net moment of 1.1 μB per formula unit, and the values are for another. Spins are opposed in all of the Mn2–Mn2 pairs at 2.32 Å and in half of the Mn1–Mn3 pairs at 2.45 Å.", "This is the lowest state found from 95 collinear starts. The list's distances and energies, per Mn, are from rougher runs with fewer k-points, on one structure close to the final one. With the two compared states relaxed and with the full k-points, this state lies 17.1 meV per Mn below the state that parallel spins led to. Some spins of a parallel start turned over by themselves, so there is no relaxed parallel state to compare with. The list leaves out further states, from −131 up.", "By our own fit to the orders' energies, the couplings compete. So a non-collinear order, which this search leaves out, may be lower.", "In its magnetic order, a distortion strains the crystal by up to 0.6% and shifts atoms by up to 0.05 Å, which is averaged out in the structure that is given."]}}